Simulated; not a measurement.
{"series": "Adsorption of the compounds MMe3 on bare C54-TiSi₂(001)", "what_changes": "the central atom M", "about": "These values are gathered from the members' own records, and the series may have further members that aren't given here. A pair of members is compared in the methods that have both. The methods disagree on it if two put it in opposite orders, each by more than any stated margin, and it's otherwise too close to tell if one is within that margin. Signs are counted likewise. A percentage is null where the mean size is within the margin. Agreement between methods doesn't show that they're right.", "quantities": [{"quantity": "adsorption energy, in eV", "methods_and_checks": ["Plane-wave PAW DFT, with one adsorbate in a periodic slab's cell. A learned potential proposed the poses, r²SCAN+rVV10 relaxed the best, and the other functionals took its lowest structure, which they relaxed again on metals and left as it was elsewhere, so another form may be lower in them. Each value is for the lowest structure found in which the adsorbate stays whole, counted from the clean slab and the free adsorbate, and is negative for binding. A member that reacted in every start, or in effect in its lowest structure, is missing. Reactions weren't searched for and no barrier was calculated, so a member with no remark on a lower product may be only metastable too. Members can also differ in their cell, as each one's coverage shows, and unlike surfaces in their slab's thickness and in how fully they're ended."], "members": [{"member": "BMe3", "note": "0.6 per nm²; C bonded to the surface's Ti at 2.45 Å, with 2 Si–Si and 2 Si–Ti bonds of the slab opened; counted from a metastable form of the clean slab; its class is unchecked against measurements", "r²SCAN+rVV10": -1.05, "rev-vdW-DF2": -0.98, "optB88-vdW": -1.13}, {"member": "AlMe3", "note": "0.6 per nm²; C bonded to the surface's Ti at 2.35 Å, with 2 Si–Si and 2 Si–Ti bonds of the slab opened; counted from a metastable form of the clean slab; counted from the monomer, though its vapour can be largely dimers; its class is unchecked against measurements", "r²SCAN+rVV10": -1.95, "rev-vdW-DF2": -1.71}, {"member": "GaMe3", "note": "0.6 per nm²; Ga bonded to the surface's Si at 2.46 Å; counted from a metastable form of the clean slab; the search also met a lower product of a reaction, at -2.31 eV in r²SCAN+rVV10; its class is unchecked against measurements", "r²SCAN+rVV10": -1.55, "rev-vdW-DF2": -1.39, "optB88-vdW": -1.42}, {"member": "InMe3", "note": "0.6 per nm²; C bonded to the surface's Ti at 2.29 Å; counted from a metastable form of the clean slab; the search also met a lower product of a reaction, at -2.43 eV in r²SCAN+rVV10; its class is unchecked against measurements", "r²SCAN+rVV10": -1.76, "rev-vdW-DF2": -1.59, "optB88-vdW": -1.64}], "agreement": {"margin": 0.05, "all methods": {"on_each_member's_sign": {"agree": 4, "disagree": 0}, "on_each_pair's_order": {"agree": 6, "disagree": 0}}, "rev-vdW-DF2 against r²SCAN+rVV10": {"on_each_member's_sign": {"agree": 4, "disagree": 0}, "on_each_pair's_order": {"agree": 6, "disagree": 0}, "mean_difference": 0.16, "mean_absolute_difference_as_percent_of_the_mean_size": 10.1, "mean_absolute_difference_in_changes_between_members_as_percent_of_their_mean_size": 17.9}, "optB88-vdW against r²SCAN+rVV10": {"on_each_member's_sign": {"agree": 3, "disagree": 0}, "on_each_pair's_order": {"agree": 3, "disagree": 0}, "mean_difference": 0.0567, "mean_absolute_difference_as_percent_of_the_mean_size": 7.6, "mean_absolute_difference_in_changes_between_members_as_percent_of_their_mean_size": 29.6}}}]}